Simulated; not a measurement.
{"series": "Adsorption of compounds of Al on Si(100)-(2×1), with one F on each dimer atom, beyond DFT", "what_changes": "the ligands", "about": "These values are gathered from the members' own records, and the series may have further members that aren't given here. A pair of members is compared in the methods that have both. The methods disagree on it if two put it in opposite orders, each by more than any stated margin, and it's otherwise too close to tell if one is within that margin. Signs are counted likewise. A percentage is null where the mean size is within the margin. Agreement between methods doesn't show that they're right.", "quantities": [{"quantity": "adsorption energy, in eV", "methods_and_checks": ["Plane-wave PAW DFT, with one adsorbate in a periodic slab's cell. A learned potential proposed the poses, r²SCAN+rVV10 relaxed the best, and the other functionals took its lowest structure, which they relaxed again on metals and left as it was elsewhere, so another form may be lower in them. Each value is for the lowest structure found in which the adsorbate stays whole, counted from the clean slab and the free adsorbate, and is negative for binding. A member that reacted in every start, or in effect in its lowest structure, is missing. Reactions weren't searched for and no barrier was calculated, so a member with no remark on a lower product may be only metastable too. Members can also differ in their cell, as each one's coverage shows, and unlike surfaces in their slab's thickness and in how fully they're ended. The methods beyond DFT are single points on r²SCAN+rVV10's structures. The RPA takes the whole slab and PBEsol's orbitals, and rSE adds renormalised single excitations. A CCSD(T)-corrected value is RPA+rSE's on the slab, or failing that r²SCAN+rVV10's, plus CCSD(T)'s difference from it on a capped cluster."], "members": [{"member": "AlCl3", "note": "0.8 per nm²; Al bonded to the surface's F at 1.87 Å; counted from the monomer, though its vapour can be largely dimers; the search also met a lower product of a reaction, at -1.26 eV in r²SCAN+rVV10; in r²SCAN+rVV10 its class is unchecked against measurements; in CCSD(T) its class is unchecked against measurements", "CCSD(T)-corrected": -1.02, "RPA+rSE": -1.05, "RPA": -0.81, "r²SCAN+rVV10": -1.04, "rev-vdW-DF2": -0.86, "RPBE-D3": -0.61, "HSE06-D3": -1.07, "ωB97M-V": -1.16}, {"member": "AlMe2Cl", "note": "0.8 per nm²; Al bonded to the surface's F at 1.96 Å; counted from the monomer, though its vapour can be largely dimers; the search also met a lower product of a reaction, at -2.26 eV in r²SCAN+rVV10; in r²SCAN+rVV10 its class is unchecked against measurements; in CCSD(T) its class is unchecked against measurements", "CCSD(T)-corrected": -0.87, "RPA+rSE": -0.92, "RPA": -0.69, "r²SCAN+rVV10": -0.92, "rev-vdW-DF2": -0.77, "RPBE-D3": -0.54, "HSE06-D3": -0.92, "ωB97M-V": -1.01}, {"member": "AlMe3", "note": "0.8 per nm²; Al bonded to the surface's F at 2.07 Å; counted from the monomer, though its vapour can be largely dimers; the search also met a lower product of a reaction, at -2.27 eV in r²SCAN+rVV10; in r²SCAN+rVV10 its class is unchecked against measurements; in CCSD(T) its class is unchecked against measurements", "CCSD(T)-corrected": -0.58, "RPA+rSE": -0.64, "RPA": -0.37, "r²SCAN+rVV10": -0.63, "rev-vdW-DF2": -0.47, "RPBE-D3": -0.28, "HSE06-D3": -0.61, "ωB97M-V": -0.69}], "agreement": {"margin": 0.05, "all methods": {"on_each_member's_sign": {"agree": 3, "disagree": 0}, "on_each_pair's_order": {"agree": 3, "disagree": 0}}, "RPA+rSE against CCSD(T)-corrected": {"on_each_member's_sign": {"agree": 3, "disagree": 0}, "on_each_pair's_order": {"agree": 3, "disagree": 0}, "mean_difference": -0.0467, "mean_absolute_difference_as_percent_of_the_mean_size": 5.7, "mean_absolute_difference_in_changes_between_members_as_percent_of_their_mean_size": 6.8}, "RPA against CCSD(T)-corrected": {"on_each_member's_sign": {"agree": 3, "disagree": 0}, "on_each_pair's_order": {"agree": 3, "disagree": 0}, "mean_difference": 0.2, "mean_absolute_difference_as_percent_of_the_mean_size": 24.3, "mean_absolute_difference_in_changes_between_members_as_percent_of_their_mean_size": 6.8}, "r²SCAN+rVV10 against CCSD(T)-corrected": {"on_each_member's_sign": {"agree": 3, "disagree": 0}, "on_each_pair's_order": {"agree": 3, "disagree": 0}, "mean_difference": -0.04, "mean_absolute_difference_as_percent_of_the_mean_size": 4.9, "mean_absolute_difference_in_changes_between_members_as_percent_of_their_mean_size": 6.8}, "rev-vdW-DF2 against CCSD(T)-corrected": {"on_each_member's_sign": {"agree": 3, "disagree": 0}, "on_each_pair's_order": {"agree": 3, "disagree": 0}, "mean_difference": 0.123, "mean_absolute_difference_as_percent_of_the_mean_size": 15.0, "mean_absolute_difference_in_changes_between_members_as_percent_of_their_mean_size": 13.6}, "RPBE-D3 against CCSD(T)-corrected": {"on_each_member's_sign": {"agree": 3, "disagree": 0}, "on_each_pair's_order": {"agree": 3, "disagree": 0}, "mean_difference": 0.347, "mean_absolute_difference_as_percent_of_the_mean_size": 42.1, "mean_absolute_difference_in_changes_between_members_as_percent_of_their_mean_size": 25.0}, "HSE06-D3 against CCSD(T)-corrected": {"on_each_member's_sign": {"agree": 3, "disagree": 0}, "on_each_pair's_order": {"agree": 3, "disagree": 0}, "mean_difference": -0.0433, "mean_absolute_difference_as_percent_of_the_mean_size": 5.3, "mean_absolute_difference_in_changes_between_members_as_percent_of_their_mean_size": 4.5}, "ωB97M-V against CCSD(T)-corrected": {"on_each_member's_sign": {"agree": 3, "disagree": 0}, "on_each_pair's_order": {"agree": 3, "disagree": 0}, "mean_difference": -0.13, "mean_absolute_difference_as_percent_of_the_mean_size": 15.8, "mean_absolute_difference_in_changes_between_members_as_percent_of_their_mean_size": 6.8}}}]}